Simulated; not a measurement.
{"series": "Single impacts of Ar at 50 eV on α-cristobalite SiO₂(101) with 4.9 single silanols per nm², after adding 2.5 HF per nm², along the normal", "what_changes": "the aim", "about": "These values are gathered from the members' own records, and the series may have further members that aren't given here. A pair of members is compared in the methods that have both. The methods disagree on it if two put it in opposite orders, each by more than any stated margin, and it's otherwise too close to tell if one is within that margin. Signs are counted likewise. A percentage is null where the mean size is within the margin. Agreement between methods doesn't show that they're right.", "quantities": [{"quantity": "the share of its energy that the projectile takes away, in %", "methods_and_checks": ["Each value is from one trajectory of a neutral atom into a slab at rest, by Born–Oppenheimer dynamics in VASP in the functional that is named. It hasn't been checked against measurements. The periodic cells are small, which can change what leaves and the damage. Such cells were tested against much larger ones with Ar, on a learned potential. Where either cell lost an atom off its top, both lost as many in about 70%. The counts of broken bonds differed by 28% of their mean. Bonds are judged by distance."], "members": [{"member": "a point 0.1 Å from the highest Si atom", "note": "In r²SCAN: The Ar is reflected, and keeps 3.00 eV (6.0% of its energy). Knocked clear, but too slow to get away: H₂O (loose before the impact). Once relaxed, atoms of the slab that have moved by over 1 Å: 1 Si, 1 F and 6 H (the deepest began 1.1 Å beneath the host's top), of which 3 took a like atom's place (3 with no change of bonds, as when a group turns). The furthest move is 5.85 Å. Bonds between its remaining atoms that are broken: 1 Si–F. New ones: 1 Si–O and 1 Si–F (1.69 to 1.90 Å). Its own record lists a doubt.", "r²SCAN": 6.0}, {"member": "point 1 of an evenly scattered sequence", "note": "In r²SCAN: The Ar is reflected, and keeps 1.06 eV (2.1% of its energy). Nothing else leaves within 473 fs. Once relaxed, atoms of the slab that have moved by over 1 Å: 2 O and 3 H (the deepest began 2.0 Å beneath the host's top), of which 1 took a like atom's place (1 with no change of bonds, as when a group turns). The furthest move is 4.19 Å. Bonds between its remaining atoms that are broken: 1 Si–O. New ones: 1 Si–O (1.76 Å). Its own record lists a doubt.", "r²SCAN": 2.1}]}, {"quantity": "the projectile's greatest depth beneath the host's highest atom, in Å", "methods_and_checks": ["Each value is from one trajectory of a neutral atom into a slab at rest, by Born–Oppenheimer dynamics in VASP in the functional that is named. It hasn't been checked against measurements."], "members": [{"member": "a point 0.1 Å from the highest Si atom", "note": "Its own record lists a doubt.", "r²SCAN": 0.12}, {"member": "point 1 of an evenly scattered sequence", "note": "Its own record lists a doubt.", "r²SCAN": 1.08}]}, {"quantity": "the greatest kinetic energy of any of the slab's atoms, in eV", "methods_and_checks": ["Each value is from one trajectory of a neutral atom into a slab at rest, by Born–Oppenheimer dynamics in VASP in the functional that is named. It hasn't been checked against measurements."], "members": [{"member": "a point 0.1 Å from the highest Si atom", "note": "Its own record lists a doubt.", "r²SCAN": 23.74}, {"member": "point 1 of an evenly scattered sequence", "note": "Its own record lists a doubt.", "r²SCAN": 10.92}]}, {"quantity": "the potential energy at the step with the greatest force on the projectile, in eV", "methods_and_checks": ["Single points in VASP on structures from one r²SCAN trajectory for each member, counted from the slab at rest and the projectile far away. All the methods share those structures, and what an impact leaves is partly chance, so their agreement doesn't make a jump between members a trend. No such energy has been checked against a measurement."], "members": [{"member": "a point 0.1 Å from the highest Si atom", "note": "Its own record lists a doubt.", "r²SCAN": 14.98, "r²SCAN+rVV10": 14.87, "PBEsol": 14.37, "RPBE": 15.31}, {"member": "point 1 of an evenly scattered sequence", "note": "Its own record lists a doubt.", "r²SCAN": 25.92, "r²SCAN+rVV10": 25.75, "PBEsol": 25.1, "RPBE": 26.89}], "agreement": {"margin": 0.2, "all methods": {"on_each_member's_sign": {"agree": 2, "disagree": 0}, "on_each_pair's_order": {"agree": 1, "disagree": 0}}, "r²SCAN+rVV10 against r²SCAN": {"on_each_member's_sign": {"agree": 2, "disagree": 0}, "on_each_pair's_order": {"agree": 1, "disagree": 0}, "mean_difference": -0.14, "mean_absolute_difference_as_percent_of_the_mean_size": 0.7, "mean_absolute_difference_in_changes_between_members_as_percent_of_their_mean_size": 0.5}, "PBEsol against r²SCAN": {"on_each_member's_sign": {"agree": 2, "disagree": 0}, "on_each_pair's_order": {"agree": 1, "disagree": 0}, "mean_difference": -0.715, "mean_absolute_difference_as_percent_of_the_mean_size": 3.5, "mean_absolute_difference_in_changes_between_members_as_percent_of_their_mean_size": 1.9}, "RPBE against r²SCAN": {"on_each_member's_sign": {"agree": 2, "disagree": 0}, "on_each_pair's_order": {"agree": 1, "disagree": 0}, "mean_difference": 0.65, "mean_absolute_difference_as_percent_of_the_mean_size": 3.2, "mean_absolute_difference_in_changes_between_members_as_percent_of_their_mean_size": 5.9}}}]}